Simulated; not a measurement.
{"material": "Fm-3m Pt(110) on R-3m KTbS₂(10-14)", "family": "metals on semiconductors and insulators", "design": {"substrate": "KTbS2", "film": "Pt", "fit": 1}, "method": "One abrupt interface between two stoichiometric slabs in vacuum, at 0 K, with the film strained to the substrate. Indices are on the axes of each space group's standard setting. Each crystal was relaxed beforehand in r²SCAN+rVV10 in VASP. The learned potential PET-MAD ranked its faces and endings, and with D3 chose the arrangement, and but for magnetic metals and some other magnets set the film's thinning and inner displacements and each slab's far face, which DFT holds as they are. r²SCAN+rVV10 in our DFT code (PAW, 480 eV, dipole correction) relaxed up to 6 Å on each side of the interface, and the same atoms of each slab alone, for up to three pairs of endings. The values are those of the pair with the highest work of separation less the cost of its two cuts, which is the potential's less what the bare slabs gain in DFT. Band edges are those of the unstrained bulk crystals in HSE06, plus any spin–orbit shift from r²SCAN in VASP, lined up by the atoms' potentials in each slab's middle, and followed to the interface along any field there.", "check_against_measurements": {"summary": "The barriers were compared with published measurements on 249 pairs, whatever face was measured and with a pair's two barriers related by its measured gap, and were 0.45 eV off for electrons and 0.53 for holes (root mean square), with the largest misses on wide gaps. Their differences between two substrates under one metal beat predicting none, though for electrons only narrowly without the gaps of over 5 eV, but those between two metals on one substrate didn't: they were 0.44 eV off against 0.38, though 70% of those measured at 0.2 eV or more had the right sign. The works were compared with those of 62 pairs, mostly from liquid drops on ceramics or glass and then raised by 28% (the median by which the solid metals' calculated surface energies exceed their liquids' measured surface tensions), and were 0.76 J/m² too high on average, most of all on nitrides, SiC and diamond, and their differences were worse than predicting none (1.04 against 0.54 J/m²). The dipole is unchecked. Where two metals' barriers were calculated to differ by 0.65 eV or more, the measured difference was typically a third of that, so a ranking of metals is the calculation's, and may not hold in real contacts. The 25 electron barriers that were calculated at 0.6 eV or less, with 1.5 eV or more for holes, were 0.5 eV too low on average. About a fifth of the library was added after this comparison: most of its magnets, ordered alloys and semimetals, every crystal of over 24 atoms, and those with Pr, Nd or a noble gas. Eleven electron barriers with those metals, seven of them Cr's, were then 0.77 eV off, or 0.43 without Cr on BN, which was 2.2 eV too low. Three more were stopped unfinished.", "properties": {"electron barrier": {"bar": "missed, with an error in a change of substrate of 0.63 eV, against a bar of 0.40 and 1.31 for predicting no change", "least_change_taken_as_resolved": "0.65 eV"}, "hole barrier": {"bar": "missed, with an error in a change of substrate of 0.80 eV, against a bar of 0.40 and 1.71 for predicting no change", "least_change_taken_as_resolved": "0.8 eV"}}, "failed": {"a barrier's change between two metals on one substrate": "an error of 0.44 eV, against a bar of 0.40 and 0.38 for predicting no change", "work of separation": "an error in a change of 1.04 J/m², against a bar of 0.45 and 0.54 for predicting no change"}}, "known_limit": "Against measurements of liquid metals on crystals with a gap, this method's works of separation did worse than predicting no change. They are those of ideal, clean faces, and can be many times the measured ones, above all on diamond, SiC and nitrides. Where our DFT code holds a lanthanide's 4f shell in the core, it uses pslibrary's PAW files with an added f projector. That projector was set by agreement with VASP, so a repeat in VASP isn't wholly independent.", "warnings": ["The 4f electrons of Tb are held in the core, as for a trivalent atom, by pslibrary's PAW files with an added f projector that was set by agreement with VASP.", "Nothing tests how far the two crystals would react in time, or whether this interface could be grown. Other faces, endings or oxygen contents can give very different values."], "substrate": {"formula": "KTbS2", "space_group": "R-3m", "lattice_lengths_A": [4.038, 4.038, 21.829], "face": "(10-14)", "cells_in_the_ending": 1, "outer_planes_before_relaxing": "KTbS, S at 0.4 Å, KTbS at 3.1 Å", "on_the_relaxed_bare_face": "each element's outermost atom lies at a depth of 0.0 Å for K, 0.0 Å for S and 0.4 Å for Tb", "hse06_gap_eV": 3.14, "r2scan_rvv10_gap_without_spin_orbit_coupling_eV": 2.6, "spin_orbit_coupling_included": true, "bare_ionisation_energy_eV": 5.38, "bare_electron_affinity_eV": 2.24}, "film": {"formula": "Pt", "space_group": "Fm-3m", "lattice_lengths_A": [3.935, 3.935, 3.935], "face": "(110)", "cells_in_the_ending": 1, "outer_planes_before_relaxing": "Pt, Pt at 1.4 Å, Pt at 2.8 Å", "note": "The lattice lengths are the unstrained crystal's, and the bare levels the strained film's.", "bare_work_function_eV": 5.45}, "fit": "3 cells of Pt(110) on 1 of KTbS₂(10-14), with [001] along [1-210], in 34.9 Å² and 55 atoms; the film is strained by +3.5% and +2.6% in the plane and −2.7% along its normal", "values": {"electron_barrier_eV": 1.31, "hole_barrier_eV": 1.83, "work_of_separation_J_per_m2": 2.08, "shortest_distance_across_A": 2.35, "interface_dipole_eV": 1.89}, "standard_errors": {}, "definitions": {"electron_barrier_eV": "The substrate's conduction edge less the Fermi level.", "hole_barrier_eV": "The Fermi level less the substrate's valence edge.", "work_of_separation_J_per_m2": "The energy to part the interface into two relaxed slabs, with the film still strained.", "shortest_distance_across_A": "The shortest distance between an atom of the substrate and one of the film.", "interface_dipole_eV": "How far joining raises the film's levels against the substrate's, from where a common vacuum level puts them."}, "search": ["the learned potential PET-MAD, with D3's dispersion, relaxed 32 placings, and has a work of separation of 2.12 J/m² for this one", "KTbS₂ ends, before relaxing and in one cell of its face, in KTbS, S at 0.4 Å, KTbS at 3.1 Å", "the potential has no spin, and was given Y in place of Tb"], "other_endings": [], "bonding": "shortest distance across 2.35 Å (Pt–S, the film's atom first); contacts within 1.17 times their covalent radii and 0.7 Å of both atoms' shortest: Pt–S 8.6 per nm² at 2.35–2.44 Å, Pt–Tb 8.6 per nm² at 2.95–3.29 Å, Pt–K 2.9 per nm² at 3.45 Å", "structure": {"cell_A": [[4.038, 0.0, 0.0], [0.0, 8.642, 0.0], [0.0, 0.0, 44.8]], "symbols": "S K Tb S S K Tb S S K Tb S S K Tb S S K Tb S S K Tb S S K Tb S Pt Pt Pt Pt Pt Pt Pt Pt Pt Pt Pt Pt Pt Pt Pt Pt Pt Pt Pt Pt Pt Pt Pt Pt Pt Pt Pt", "substrate_atoms": 28, "positions_from_the_learned_potential_A": [[2.02, 8.43, 7.14], [0.01, 5.93, 7.14], [4.04, 1.52, 7.52], [2.02, 3.44, 7.49], [0.0, 1.64, 10.16], [2.02, 7.82, 10.24], [2.02, 3.56, 10.24], [4.04, 5.41, 10.41], [2.02, 3.53, 13.01], [0.0, 1.09, 13.19], [0.0, 5.42, 13.19], [2.02, 7.3, 13.37], [4.04, 5.42, 15.95], [2.02, 2.98, 16.13], [2.02, 7.3, 16.13], [0.0, 0.54, 16.31], [2.02, 7.31, 18.9], [0.0, 4.87, 19.08], [0.0, 0.55, 19.08], [2.02, 2.43, 19.25], [0.0, 0.54, 21.8], [2.02, 6.73, 22.04], [2.02, 2.43, 22.0], [0.0, 4.3, 22.27], [2.02, 2.33, 24.68], [0.0, 8.64, 24.85], [0.0, 4.18, 25.11], [2.02, 6.19, 25.18], [2.04, 4.84, 37.66], [0.02, 6.28, 36.59], [2.03, 7.72, 35.07], [0.01, 6.28, 33.75], [2.03, 4.84, 32.43], [0.01, 6.28, 31.09], [2.02, 4.82, 29.74], [0.0, 6.3, 28.41], [2.02, 4.81, 27.11], [2.04, 7.72, 37.66], [0.02, 0.52, 36.59], [2.03, 1.96, 35.07], [0.01, 0.52, 33.75], [2.03, 7.72, 32.43], [0.01, 0.54, 31.06], [2.02, 7.77, 29.73], [0.0, 0.52, 28.27], [2.02, 7.65, 27.11], [2.04, 1.96, 37.66], [0.02, 3.4, 36.59], [2.03, 4.84, 35.07], [0.01, 3.4, 33.75], [2.03, 1.96, 32.43], [0.01, 3.39, 31.07], [2.02, 1.95, 29.64], [0.0, 3.37, 28.32], [2.02, 1.97, 27.01]], "relaxed_positions_A": [[2.02, 8.43, 7.14], [0.01, 5.93, 7.14], [4.04, 1.52, 7.52], [2.02, 3.44, 7.49], [0.0, 1.64, 10.16], [2.02, 7.82, 10.24], [2.02, 3.56, 10.24], [4.04, 5.41, 10.41], [2.02, 3.53, 13.01], [0.0, 1.09, 13.19], [0.0, 5.42, 13.19], [2.02, 7.3, 13.37], [4.04, 5.42, 15.95], [2.02, 2.98, 16.13], [2.02, 7.3, 16.13], [0.0, 0.54, 16.31], [2.02, 7.31, 18.9], [0.0, 4.87, 19.08], [0.0, 0.55, 19.08], [2.02, 2.43, 19.25], [0.0, 0.53, 21.81], [2.02, 6.73, 22.04], [2.02, 2.43, 22.0], [0.0, 4.3, 22.29], [2.02, 2.3, 24.7], [0.0, 8.63, 24.85], [0.0, 4.17, 25.12], [2.02, 6.19, 25.19], [2.03, 4.86, 37.66], [0.01, 6.3, 36.59], [2.03, 7.74, 35.07], [0.01, 6.3, 33.75], [2.02, 4.86, 32.43], [0.0, 6.3, 31.11], [2.02, 4.83, 29.76], [0.0, 6.3, 28.42], [2.02, 4.86, 27.16], [2.03, 7.74, 37.66], [0.01, 0.54, 36.59], [2.03, 1.98, 35.07], [0.01, 0.54, 33.75], [2.02, 7.74, 32.43], [0.0, 0.55, 31.05], [2.02, 7.76, 29.76], [0.0, 0.53, 28.27], [2.02, 7.66, 27.14], [2.03, 1.98, 37.66], [0.01, 3.42, 36.59], [2.03, 4.86, 35.07], [0.01, 3.42, 33.75], [2.02, 1.98, 32.43], [0.0, 3.4, 31.07], [2.02, 1.96, 29.66], [0.0, 3.39, 28.31], [2.02, 1.98, 27.03]], "largest_force_eV_per_A": 0.014}, "run_times": ["structure search with the learned potential PET-MAD and D3 (55 atoms): 87 s on 16 vCPUs (Intel Xeon).", "r²SCAN+rVV10 potentials and edges of a bulk crystal in our DFT code (4 atoms): 4 s on 16 vCPUs (AMD EPYC).", "HSE06 band edges of a bulk crystal in our DFT code (4 atoms): 38 s on 16 vCPUs (Intel Xeon).", "r²SCAN+rVV10 relaxation of a slab in our DFT code, 3 runs (27 to 55 atoms): 36 to 85 s each on 16 vCPUs (AMD EPYC, Intel Xeon).", "r²SCAN+rVV10 single point of a slab in our DFT code, 3 runs (27 to 55 atoms): 22 to 118 s each on 16 vCPUs (AMD EPYC)."]}